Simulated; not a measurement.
{"series": "Adsorption of the hydrides of Si, P, S and Cl on hydroxylated α-Al₂O₃(1-102), with 4.1 terminal OH and 4.1 bridging OH per nm²", "what_changes": "the element", "about": "These values are gathered from the members' own records, and the series may have further members that aren't given here. A pair of members is compared in the methods that have both. The methods disagree on it if two put it in opposite orders, each by more than any stated margin, and it's otherwise too close to tell if one is within that margin. Signs are counted likewise. A percentage is null where the mean size is within the margin. Agreement between methods doesn't show that they're right.", "quantities": [{"quantity": "adsorption energy, in eV", "methods_and_checks": ["Plane-wave PAW DFT, with one adsorbate in a periodic slab's cell. A learned potential proposed the poses, r²SCAN+rVV10 relaxed the best, and the other functionals took its lowest structure, which they relaxed again on metals and left as it was elsewhere, so another form may be lower in them. Each value is for the lowest structure found in which the adsorbate stays whole, counted from the clean slab and the free adsorbate, and is negative for binding. A member that reacted in every start, or in effect in its lowest structure, is missing. Reactions weren't searched for and no barrier was calculated, so a member with no remark on a lower product may be only metastable too. Members can also differ in their cell, as each one's coverage shows, and unlike surfaces in their slab's thickness and in how fully they're ended."], "members": [{"member": "SiH4", "note": "0.8 per nm²; H partly bonded to the surface's Al at 1.87 Å; counted from a metastable form of the clean slab; its class is unchecked against measurements", "r²SCAN+rVV10": -0.54, "rev-vdW-DF2": -0.43, "RPBE-D3": -0.46, "HSE06-D3": -0.6, "ωB97M-V": -0.57}, {"member": "PH3", "note": "0.8 per nm²; P bonded to the surface's Al at 2.52 Å; counted from a metastable form of the clean slab; its class is unchecked against measurements", "r²SCAN+rVV10": -0.95, "rev-vdW-DF2": -0.81, "RPBE-D3": -0.83, "HSE06-D3": -1.05, "ωB97M-V": -0.95}, {"member": "H2S", "note": "0.8 per nm²; S bonded to the surface's Al at 2.44 Å, hydrogen-bonded; counted from a metastable form of the clean slab; the search also met a lower product of a reaction, at -1.61 eV in r²SCAN+rVV10; its class is unchecked against measurements", "r²SCAN+rVV10": -0.99, "rev-vdW-DF2": -0.84, "RPBE-D3": -0.84, "HSE06-D3": -1.05, "ωB97M-V": -0.87}], "agreement": {"margin": 0.05, "all methods": {"on_each_member's_sign": {"agree": 3, "disagree": 0}, "on_each_pair's_order": {"agree": 2, "disagree": 0, "too_close_to_tell": 1}}, "rev-vdW-DF2 against r²SCAN+rVV10": {"on_each_member's_sign": {"agree": 3, "disagree": 0}, "on_each_pair's_order": {"agree": 2, "disagree": 0, "too_close_to_tell": 1}, "mean_difference": 0.133, "mean_absolute_difference_as_percent_of_the_mean_size": 16.1, "mean_absolute_difference_in_changes_between_members_as_percent_of_their_mean_size": 8.9}, "RPBE-D3 against r²SCAN+rVV10": {"on_each_member's_sign": {"agree": 3, "disagree": 0}, "on_each_pair's_order": {"agree": 2, "disagree": 0, "too_close_to_tell": 1}, "mean_difference": 0.117, "mean_absolute_difference_as_percent_of_the_mean_size": 14.1, "mean_absolute_difference_in_changes_between_members_as_percent_of_their_mean_size": 15.6}, "HSE06-D3 against r²SCAN+rVV10": {"on_each_member's_sign": {"agree": 3, "disagree": 0}, "on_each_pair's_order": {"agree": 2, "disagree": 0, "too_close_to_tell": 1}, "mean_difference": -0.0733, "mean_absolute_difference_as_percent_of_the_mean_size": 8.9, "mean_absolute_difference_in_changes_between_members_as_percent_of_their_mean_size": 8.9}, "ωB97M-V against r²SCAN+rVV10": {"on_each_member's_sign": {"agree": 3, "disagree": 0}, "on_each_pair's_order": {"agree": 2, "disagree": 0, "too_close_to_tell": 1}, "mean_difference": 0.03, "mean_absolute_difference_as_percent_of_the_mean_size": 6.0, "mean_absolute_difference_in_changes_between_members_as_percent_of_their_mean_size": 33.3}}}]}